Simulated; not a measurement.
{"formula": "Fr3RhH6", "space_group": "Fm-3m", "property": "Bader charges", "method": {"name": "r²SCAN, with Bader's analysis of the density", "program": "our DFT code", "known_error": "In our tests on over 100 crystals, our DFT code's and VASP's mean charges of an element differed by 0.01 e in the median, and by about 0.3 e at most, in perchlorates, where our DFT code's match a calculation with all the electrons."}, "notes": ["A Bader charge is not an oxidation state: in a salt it's usually smaller, and in an alloy it also counts how the atoms share the space.", "Our own script averages the atoms' charges, and gives any maximum of the density on a bond between two like atoms of a non-metal or metalloid to those atoms.", "The values leave out spin–orbit coupling.", "The remaining notes are on the crystal's structure and ground state.", "Nearly all the compounds of Fr from which the hull is built are copies of like elements' compounds, so a missing competing phase is likelier than usual.", "The gap in r²SCAN is typically 20 to 30% too narrow, by our tests."], "values": {"mean_charges_e": {"Fr": 0.79, "Rh": 0.18, "H": -0.43}, "mean_basin_volumes_Å3": {"Fr": 40.1, "Rh": 19.1, "H": 10.2}}, "structure": {"cell": {"a": 9.295}, "sites": [["Fr", "4a", 0, 0, 0], ["Fr", "8c", 0.25, 0.25, 0.25], ["Rh", "4b", 0.5, 0.5, 0.5], ["H", "24e", 0.32, 0, 0]], "relaxed_in": "r²SCAN", "starting_structure": "a guess, made by putting other elements into another crystal's structure, with its cell estimated from like compounds, by learned potentials and a fit to DFT's volumes"}, "ground_state": {"method": "r²SCAN", "program": "our DFT code", "energy_above_hull_meV_per_atom": 0, "magnetic_order": "none"}, "run_times": {"this_property": ["Our DFT code, r²SCAN single point with Bader charges (10 atoms, 6×6×6 k-mesh): 10 s on 4 vCPUs (Intel Xeon)."]}}